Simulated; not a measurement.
{"material": "Pca2₁ ZrO₂(100) on I4/mmm Ba₄Sb₂O(001)", "family": "junctions of semiconductors and insulators", "design": {"substrate": "Ba4Sb2O", "film": "ZrO2 Pca2_1", "fit": 1}, "method": "One abrupt interface between two stoichiometric slabs in vacuum, at 0 K, with the film strained to the substrate. Indices are on the axes of each space group's standard setting. Each crystal was relaxed beforehand in r²SCAN+rVV10 in VASP. The learned potential PET-MAD ranked its faces and endings, and with D3 chose the arrangement, and but for magnetic metals and some other magnets set the film's thinning and inner displacements and each slab's far face, which DFT holds as they are. r²SCAN+rVV10 in our DFT code (PAW, 480 eV, dipole correction) relaxed up to 6 Å on each side of the interface, and the same atoms of each slab alone, for up to three pairs of endings. The values are those of the pair with the highest work of separation less the cost of its two cuts, which is the potential's less what the bare slabs gain in DFT. Band edges are those of the unstrained bulk crystals in HSE06, plus any spin–orbit shift from r²SCAN in VASP, lined up by the atoms' potentials in each slab's middle, and followed to the interface along any field there.", "check_against_measurements": {"summary": "The valence offsets were compared with published measurements on 103 pairs, whatever face was measured, and the conduction offsets on 40, many of them derived from measured gaps. They were 0.91 and 0.93 eV off (root mean square). Half of the valence offsets were within 0.38 eV, but 19 missed by over 1 eV, and the worst by 3.9 eV. Sorted afterwards, those with a face that is said to be made neutral by a partly filled plane, or with a warning of a field, did no better than predicting no change, and those with a gap of over 6 eV were about 1.2 eV off. The work and the dipole are unchecked. About a fifth of the library was added after this comparison: most of its magnets, ordered alloys and semimetals, every crystal of over 24 atoms, and those with Pr, Nd or a noble gas.", "properties": {"valence offset": {"bar": "missed, with a mean error in a change of 0.92 eV, against a bar of 0.35 and 1.76 for predicting no change", "least_change_taken_as_resolved": "0.95 eV"}, "conduction offset": {"bar": "missed, with a mean error in a change of 0.70 eV, against a bar of 0.35 and 1.42 for predicting no change", "least_change_taken_as_resolved": "0.95 eV"}}}, "known_limit": "Our DFT code often warns that a k-mesh, which is shifted off Γ, lacks the crystal's symmetry. For 107 bulk crystals with that warning, the HSE06 gaps were within 0.1 eV of VASP's. Its effect on the slabs is untested.", "warnings": ["Nothing tests how far the two crystals would react in time, or whether this interface could be grown. Other faces, endings or oxygen contents can give very different values."], "caution": "Some of these results are doubtful; see the notes after them.", "substrate": {"formula": "Ba4Sb2O", "space_group": "I4/mmm", "lattice_lengths_A": [5.251, 5.251, 18.231], "face": "(001)", "cells_in_the_ending": 1, "outer_planes_before_relaxing": "Ba, Sb at 0.6 Å", "on_the_relaxed_bare_face": "each element's outermost atom lies at a depth of 0.0 Å for Ba, 0.5 Å for Sb and 2.6 Å for O", "hse06_gap_eV": 0.96, "r2scan_rvv10_gap_without_spin_orbit_coupling_eV": 0.91, "spin_orbit_coupling_included": true, "bare_ionisation_energy_eV": 3.44, "bare_electron_affinity_eV": 2.49}, "film": {"formula": "ZrO2", "space_group": "Pca2_1", "lattice_lengths_A": [5.272, 5.064, 5.085], "face": "(100)", "cells_in_the_ending": 1, "outer_planes_before_relaxing": "O, O at 0.5 Å, Zr at 1.1 Å, Zr at 1.4 Å (the cut goes through a plane of O₂, and leaves it partly filled, with O)", "on_the_relaxed_bare_face": "each element's outermost atom lies at a depth of 0.0 Å for O and 0.9 Å for Zr", "note": "The lattice lengths are the unstrained crystal's, and the bare levels the strained film's.", "hse06_gap_eV": 5.5, "r2scan_rvv10_gap_without_spin_orbit_coupling_eV": 4.39, "spin_orbit_coupling_included": true, "bare_ionisation_energy_eV": 8.51, "bare_electron_affinity_eV": 3.01}, "fit": "1 cell of ZrO₂(100) on 1 of Ba₄Sb₂O(001), with [001] along [010], in 27.6 Å² and 63 atoms; the film is strained by +3.7% and +3.3% in the plane and −2.2% along its normal", "values": {"valence_offset_eV": -3.85, "conduction_offset_eV": 0.7, "work_of_separation_J_per_m2": 0.91, "shortest_distance_across_A": 2.71, "interface_dipole_eV": 1.22, "alignment": "straddling (type I), with the lower conduction edge in Ba₄Sb₂O and the higher valence edge in Ba₄Sb₂O"}, "standard_errors": {}, "definitions": {"valence_offset_eV": "The film's valence edge less the substrate's.", "conduction_offset_eV": "The film's conduction edge less the substrate's.", "work_of_separation_J_per_m2": "The energy to part the interface into two relaxed slabs, with the film still strained.", "shortest_distance_across_A": "The shortest distance between an atom of the substrate and one of the film.", "interface_dipole_eV": "How far joining raises the film's levels against the substrate's, from where a common vacuum level puts them."}, "search": ["the learned potential PET-MAD, with D3's dispersion, relaxed 32 placings, and has a work of separation of 0.99 J/m² for this one", "Ba₄Sb₂O ends, before relaxing and in one cell of its face, in Ba, Sb at 0.6 Å", "ZrO₂ ends, before relaxing and in one cell of its face, in O, O at 0.5 Å, Zr at 1.1 Å, Zr at 1.4 Å (the cut goes through a plane of O₂, and leaves it partly filled, with O)"], "other_endings": [], "bonding": "shortest distance across 2.71 Å (O–Ba, the film's atom first); contacts within 1.17 times their covalent radii and 0.7 Å of both atoms' shortest: O–Ba 7.3 per nm² at 2.71–2.80 Å, Zr–Sb 3.6 per nm² at 3.18 Å", "structure": {"cell_A": [[5.251, 0.0, 0.0], [0.0, 5.251, 0.0], [0.0, 0.0, 57.6]], "symbols": "Ba Sb Ba Ba O Sb Ba Ba Sb Ba Ba O Sb Ba Ba Sb Ba Ba O Sb Ba O O Zr Zr O O O O Zr Zr O O O O Zr Zr O O O O Zr Zr O O O O Zr Zr O O O O Zr Zr O O O O Zr Zr O O", "substrate_atoms": 21, "positions_from_the_learned_potential_A": [[5.25, 0.0, 6.7], [2.63, 2.63, 7.26], [2.62, 5.25, 9.68], [0.0, 2.63, 9.68], [0.01, 0.0, 9.33], [2.63, 2.63, 12.32], [0.0, 0.0, 12.92], [2.63, 2.63, 15.82], [5.25, 5.25, 16.42], [0.0, 2.63, 18.92], [2.63, 0.0, 18.92], [2.63, 2.63, 18.92], [0.0, 0.0, 21.43], [2.63, 2.63, 22.03], [5.25, 5.25, 24.93], [2.63, 2.63, 25.53], [2.63, 5.25, 28.0], [0.0, 2.62, 28.01], [0.0, 5.25, 27.76], [2.63, 2.62, 30.54], [0.03, 5.21, 31.15], [1.52, 2.33, 50.9], [4.08, 4.91, 50.73], [0.28, 1.07, 50.03], [2.81, 3.64, 49.89], [1.32, 4.84, 49.14], [4.04, 2.14, 49.13], [1.21, 1.99, 48.25], [3.5, 4.37, 47.98], [4.89, 2.94, 47.31], [2.12, 0.4, 47.18], [0.49, 4.63, 46.51], [3.52, 1.84, 46.19], [0.87, 1.82, 45.77], [2.99, 4.64, 45.37], [4.84, 0.44, 44.82], [2.22, 2.9, 44.52], [0.36, 3.95, 43.97], [3.52, 1.49, 43.48], [0.89, 1.5, 43.29], [2.99, 3.95, 42.8], [4.84, 2.91, 42.25], [2.22, 0.43, 41.94], [0.36, 4.64, 41.39], [3.5, 1.85, 40.9], [0.87, 1.85, 40.71], [2.99, 4.64, 40.22], [4.84, 0.44, 39.67], [2.22, 2.9, 39.36], [0.36, 3.95, 38.81], [3.53, 1.56, 38.39], [0.96, 1.55, 37.96], [3.13, 3.99, 37.63], [4.79, 2.95, 37.03], [2.36, 0.47, 36.83], [0.83, 4.35, 36.24], [4.07, 1.24, 35.98], [1.54, 1.41, 35.0], [3.77, 3.78, 34.93], [5.2, 0.02, 34.57], [2.65, 2.6, 33.77], [1.15, 4.09, 33.4], [4.13, 1.16, 33.26]], "relaxed_positions_A": [[5.25, 0.0, 6.7], [2.63, 2.63, 7.26], [2.62, 5.25, 9.68], [0.0, 2.63, 9.68], [0.01, 0.0, 9.33], [2.63, 2.63, 12.32], [0.0, 0.0, 12.92], [2.63, 2.63, 15.82], [5.25, 5.25, 16.42], [0.0, 2.63, 18.92], [2.63, 0.0, 18.92], [2.63, 2.63, 18.92], [0.0, 0.0, 21.43], [2.63, 2.63, 22.03], [5.25, 5.25, 24.93], [2.63, 2.63, 25.53], [2.63, 5.25, 28.0], [-0.0, 2.62, 28.0], [0.0, 5.25, 27.89], [2.63, 2.63, 30.56], [0.02, 5.23, 31.09], [1.52, 2.36, 50.86], [4.08, 4.93, 50.68], [0.28, 1.09, 49.99], [2.81, 3.67, 49.84], [1.32, 4.87, 49.1], [4.05, 2.16, 49.08], [1.21, 2.02, 48.21], [3.51, 4.39, 47.93], [4.89, 2.96, 47.27], [2.13, 0.42, 47.13], [0.49, 4.65, 46.47], [3.53, 1.86, 46.15], [0.88, 1.84, 45.73], [2.99, 4.67, 45.33], [4.85, 0.46, 44.78], [2.22, 2.93, 44.47], [0.37, 3.98, 43.92], [3.52, 1.52, 43.43], [0.9, 1.52, 43.24], [2.99, 3.98, 42.75], [4.85, 2.93, 42.2], [2.22, 0.46, 41.89], [0.36, 4.67, 41.34], [3.5, 1.87, 40.85], [0.88, 1.87, 40.66], [2.99, 4.67, 40.17], [4.85, 0.46, 39.62], [2.22, 2.93, 39.32], [0.37, 3.98, 38.76], [3.52, 1.57, 38.37], [0.96, 1.56, 37.94], [3.13, 3.99, 37.6], [4.78, 2.94, 36.97], [2.34, 0.46, 36.79], [0.83, 4.34, 36.21], [4.07, 1.22, 35.97], [1.53, 1.41, 34.97], [3.78, 3.76, 34.92], [5.2, 0.01, 34.51], [2.64, 2.6, 33.73], [1.15, 4.08, 33.38], [4.11, 1.14, 33.25]], "largest_force_eV_per_A": 0.011}, "notes_on_the_results": {"warnings": ["In the slab of ZrO₂, the elements' potentials have shifted from the bulk's by amounts that differ by 0.38 eV, and their mean places its edges.", "ZrO₂'s bare levels, and so the dipole, are those of its partly filled plane, and may be far from a real surface's. So may the line-up, where the crystals hardly bond.", "The joined cell has rearranged, moving an atom of O in ZrO₂ by 1.2 Å, and another search could end elsewhere.", "Alone, the slab of ZrO₂ has rearranged, moving an atom of O by 1.3 Å, much as in the joined cell. Its bare levels are that slab's, and the work is measured against it."]}, "run_times": ["structure search with the learned potential PET-MAD and D3 (63 atoms): 202 s on 16 vCPUs (AMD EPYC).", "r²SCAN+rVV10 potentials and edges of a bulk crystal in our DFT code, 2 runs (7 to 12 atoms): 7 to 8 s each on 16 vCPUs (AMD EPYC, Intel Xeon).", "HSE06 band edges of a bulk crystal in our DFT code, 2 runs (7 to 12 atoms): 7 to 8 s each on 16 vCPUs (AMD EPYC).", "r²SCAN+rVV10 relaxation of a slab in our DFT code, 3 runs (21 to 63 atoms): 45 to 424 s each on 16 vCPUs (AMD EPYC, Intel Xeon).", "r²SCAN+rVV10 single point of a slab in our DFT code, 3 runs (21 to 63 atoms): 19 to 47 s each on 16 vCPUs (AMD EPYC, Intel Xeon)."]}